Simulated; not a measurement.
{"formula": "Ge3O4", "space_group": "P4_2/mbc", "property": "Bader charges", "method": {"name": "r²SCAN, with Bader's analysis of the density", "program": "our DFT code", "known_error": "In our tests on over 100 crystals, our DFT code's and VASP's mean charges of an element differed by 0.01 e in the median, and by about 0.3 e at most, in perchlorates, where our DFT code's match a calculation with all the electrons."}, "notes": ["Sites are numbered by element in the order of the structure's list, and are given only where an element's atoms differ by 0.05 e or more.", "A Bader charge is not an oxidation state: in a salt it's usually smaller, and in an alloy it also counts how the atoms share the space.", "Our own script averages the atoms' charges, and gives any maximum of the density on a bond between two like atoms of a non-metal or metalloid to those atoms.", "The remaining notes are on the crystal's structure and ground state.", "The gap in r²SCAN is typically 20 to 30% too narrow, by our tests."], "caution": "The crystal's structure or ground state is in some doubt; see the notes after the results.", "structure": {"cell": {"a": 8.042, "c": 5.641}, "sites": [["Ge", "4d", 0, 0.5, 0.25], ["Ge", "8h", 0.148, 0.1674, 0], ["O", "8g", 0.3317, 0.8317, 0.25], ["O", "8h", 0.1023, 0.6203, 0]], "relaxed_in": "r²SCAN", "starting_structure": "a guess, made by putting other elements into another crystal's structure, and relaxing or resizing it with learned potentials"}, "values": {"mean_charges_e": {"Ge": 1.74, "O": -1.31}, "charges_of_unlike_sites_e": {"Ge1": 2.53, "Ge2": 1.35}, "mean_basin_volumes_Å3": {"Ge": 13.9, "O": 12.3}}, "ground_state": {"method": "r²SCAN", "program": "our DFT code", "energy_above_hull_meV_per_atom": 100, "magnetic_order": "none"}, "notes_on_the_results": {"notes": ["The remaining notes are on the crystal's structure and ground state.", "The crystal's relaxation began in space group Pbam with 28 atoms in the primitive cell, and ended within 0.03 Å of the higher symmetry of space group P4_2/mbc.", "Learned potentials relaxed some other structures of this formula and put them higher, and DFT didn't calculate them, so one may still be lower."]}, "run_times": {"this_property": ["Our DFT code, r²SCAN single point with Bader charges (28 atoms, 175 k-points): 14 s on 16 vCPUs (AMD EPYC)."]}}